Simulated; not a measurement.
{"title": "Ordered monolayers of R–PO(OH)₂ (R = dodecyl) on bare rutile TiO₂(110)", "method": "Plane-wave PAW DFT in VASP 6.6.1, at 0 K with no vibrations. rev-vdW-DF2 relaxed the structures, and r²SCAN+rVV10, optB88-vdW and BEEF-vdW are single points on those. The three vdW-DFs use VASP's recommended PAW datasets at 500 eV, and r²SCAN+rVV10 harder ones at 600 eV. The single points have real-space projectors, a dipole correction and on a metal a finer mesh of k-points than the relaxations. Smearing is Gaussian, of 0.15 eV on a metal and otherwise 0.03, and energies are extrapolated to none. At each density, rigid molecules with extended chains were packed from random starts, the learned potential PET-MAD-S with D3 relaxed and varied the best of those, and DFT relaxed the lowest few. The free molecule is the lowest of up to four conformers, with its chain extended. A second search on the potential began from the lowest arrangements of the heads and their protons that it had found with ethyl tails.", "known_errors": "This kind of calculation missed our marks against measured monolayers, each of which was compared at its measured density, or else at the one with the lowest energy per molecule. For 33 layers the change of work function was off by 0.5 to 0.6 eV (69 to 87%, by the functional), mostly too negative, which is about as poor as guessing one value. Only 8 of those were measured from a clean face, and there rev-vdW-DF2 was off by 0.4 eV (56%). The tilts of 22 were off by 23° (109%), mostly too large. The thicknesses of 13 were off by 18%, and the densities of 18 by 19%, both mostly too small. The energies are unchecked. A second, harder search of 55 random layers found a packing over 0.1 eV lower for 3 of them, by up to 0.3 eV (16%). It moved their changes of work function, which depend strongly on the packing, by about 0.14 eV (12%) on average, and by up to 1.6 eV. Finer k-points moved 16 layers' energies by at most 0.02 eV (0.3% on average). The layer is a perfect crystal with at most three molecules in its cell, on a flat face. So small a cell can space the heads unevenly, which overstates a layer's crowding. A real layer has disordered chains, domains and pinholes, and may rebuild the face, as thiolates do on Cu, Ag and Au by binding adatoms. The search started from the stated form of the head, with acidic protons free to move, so another form may be lower. No barrier to forming the layer, or to its falling apart, was calculated. The energies leave out the entropy that a gas loses on binding, and any solvent, so they don't by themselves say which density forms. ", "face": {"name": "bare rutile TiO₂(110)", "made": "The slab was cut from the bulk crystal, with 3 trilayers, of which the lowest is held. Its back has split water, which stands in for the crystal below. It keeps the lattice constants of r²SCAN+rVV10, and was relaxed again in each layer's own cell.", "caveat": "Binding on this face swings with the number of layers. On the bare slab, split water is bound about 0.1 eV (8%) more strongly than the mean for six and seven layers, and NH₃ within 2% of it. The slab's highest filled level lies in its lower half, about 0.3 eV inside the upper half's gap."}, "molecule": {"formula": "C₁₂H₂₇O₃P", "smiles": "OP(=O)(O)CCCCCCCCCCCC", "R": "dodecyl"}, "equation": "R–PO(OH)₂ → RPO₃H* + H*", "notation": "* marks what is on the face, and a negative energy is downhill from the clean face and the gas. The H* is on one of the face's anions. A tilt is from the face's normal, and the thickness runs from the clean face's highest atom to each molecule's highest, both other than H, and is averaged over the cell's molecules. The change of work function is that of the vacuum level over the face, against that under the slab. It leaves out band bending.", "layers": [{"molecules_per_nm²": 5.23, "area_per_molecule_Å²": 19.1, "molecules_in_the_cell": 2, "k_points": "3×3", "energy_of_the_equation_per_molecule_eV": {"rev-vdW-DF2": -2.77, "r²SCAN+rVV10": -3.0, "optB88-vdW": -3.35, "BEEF-vdW": -1.95}, "energy_per_area_in_rev-vdW-DF2_eV_per_nm²": -14.5, "change_of_work_function_eV": {"rev-vdW-DF2": -1.6, "r²SCAN+rVV10": -1.59, "optB88-vdW": -1.59, "BEEF-vdW": -1.53}, "tilt_of_each_tail_degrees": [24, 25], "thickness_Å": 16.6, "gauche_bonds_within_the_cell's_tails": 0, "each_molecule's_bonds_to_the_face_Å": ["O–Ti 1.97, O–Ti 2.17", "none"], "packings_relaxed_with_the_potential": 476, "DFT's_other_packings_above_it_eV_per_molecule": [0.03, 0.04], "notes_on_the_results": {"doubts": ["Not every molecule has a bond to the face, going by distances.", "Protons moved as it relaxed. In each cell the molecules have given 1 to the face, where by the equation they give 2. The values are of the relaxed structure."]}}, {"molecules_per_nm²": 3.49, "area_per_molecule_Å²": 28.7, "molecules_in_the_cell": 2, "k_points": "2×3", "energy_of_the_equation_per_molecule_eV": {"rev-vdW-DF2": -3.28, "r²SCAN+rVV10": -3.55, "optB88-vdW": -3.85, "BEEF-vdW": -2.5}, "energy_per_area_in_rev-vdW-DF2_eV_per_nm²": -11.4, "change_of_work_function_eV": {"rev-vdW-DF2": -1.46, "r²SCAN+rVV10": -1.48, "optB88-vdW": -1.46, "BEEF-vdW": -1.41}, "tilt_of_each_tail_degrees": [52, 52], "thickness_Å": 11.4, "gauche_bonds_within_the_cell's_tails": 0, "each_molecule's_bonds_to_the_face_Å": ["O–Ti 2.13, O–Ti 2.14", "O–Ti 1.99"], "packings_relaxed_with_the_potential": 480, "DFT's_other_packings_above_it_eV_per_molecule": [0.11, 0.21], "notes_on_the_results": {"doubts": ["Protons moved as it relaxed. In each cell the molecules have given 1 to the face, where by the equation they give 2. The values are of the relaxed structure."]}}, {"molecules_per_nm²": 2.61, "area_per_molecule_Å²": 38.3, "molecules_in_the_cell": 1, "k_points": "3×3", "energy_of_the_equation_per_molecule_eV": {"rev-vdW-DF2": -3.48, "r²SCAN+rVV10": -3.78, "optB88-vdW": -4.03, "BEEF-vdW": -2.69}, "energy_per_area_in_rev-vdW-DF2_eV_per_nm²": -9.1, "change_of_work_function_eV": {"rev-vdW-DF2": -1.17, "r²SCAN+rVV10": -1.17, "optB88-vdW": -1.17, "BEEF-vdW": -1.09}, "tilt_of_each_tail_degrees": [63], "thickness_Å": 8.9, "gauche_bonds_within_the_cell's_tails": 0, "each_molecule's_bonds_to_the_face_Å": ["O–Ti 1.98, O–Ti 2.10"], "packings_relaxed_with_the_potential": 240, "DFT's_other_packings_above_it_eV_per_molecule": [0.06, 0.07]}], "between_the_densities": {"molecules_per_nm²_with_the_lowest_energy_per_molecule": {"rev-vdW-DF2": 2.61, "r²SCAN+rVV10": 2.61, "optB88-vdW": 2.61, "BEEF-vdW": 2.61}, "one_density_is_within_0.05_eV_of_the_lowest_in_every_method": true, "energy_of_each_added_molecule_eV": {"from 2.61 to 3.49 per nm²": {"rev-vdW-DF2": -2.7, "r²SCAN+rVV10": -2.9, "optB88-vdW": -3.3, "BEEF-vdW": -1.9}, "from 3.49 to 5.23 per nm²": {"rev-vdW-DF2": -1.8, "r²SCAN+rVV10": -1.9, "optB88-vdW": -2.4, "BEEF-vdW": -0.8}}, "note": "An added molecule's energy is a small difference between two layers, which magnifies their errors several times."}, "structure_of_one_layer": {"molecules_per_nm²": 3.49, "cell_Å": [[-8.591, 1.743, 0.0], [1.449, -6.973, 0.0], [0.0, 0.0, 48.0]], "atoms_Å": ["O -8.49 1.58 1.39 held", "H -6.45 -4.73 1.00 held", "O -4.30 0.87 2.00 held", "H -3.32 -5.46 1.43 held", "Ti -4.76 -3.49 3.27 held", "Ti -1.66 -5.23 3.27 held", "O -1.94 0.15 3.27 held", "O -2.82 -3.64 3.27 held", "O -4.30 0.87 4.54 held", "O -8.56 1.72 5.31", "Ti -4.27 0.85 6.57", "Ti -3.54 -2.64 6.54", "O -2.38 -4.22 6.58", "O -0.89 -6.28 6.52", "O -8.59 1.76 7.88", "O -4.27 0.83 8.53", "Ti -8.55 1.69 9.80", "Ti -1.62 -5.31 9.77", "O -1.92 0.10 9.88", "O -2.77 -3.68 9.78", "O -4.22 0.86 11.08", "O -4.66 -3.65 1.39 held", "H -4.07 -2.98 1.00 held", "O -0.47 -4.36 2.00 held", "H -0.94 -3.72 1.43 held", "Ti -2.38 -1.74 3.27 held", "Ti 0.72 -3.49 3.27 held", "O -6.70 -3.33 3.27 held", "O -0.44 -1.90 3.27 held", "O -0.47 -4.36 4.54 held", "O -4.73 -3.51 5.32", "Ti -0.43 -4.38 6.62", "Ti -1.16 -0.88 6.53", "O -0.00 -2.48 6.58", "O -7.09 -2.78 6.52", "O -4.76 -3.49 7.88", "O -0.38 -4.44 8.53", "Ti -4.71 -3.53 9.83", "Ti -7.73 -1.74 9.88", "O -6.67 -3.39 9.96", "O -0.37 -1.94 9.76", "O -0.50 -4.30 11.14", "O -2.28 -1.90 1.39 held", "H -1.69 -1.24 1.00 held", "O -6.68 -0.87 2.00 held", "H -7.15 -0.23 1.43 held", "Ti 0.00 0.00 3.27 held", "Ti -5.49 0.00 3.27 held", "O -4.32 -1.59 3.27 held", "O -5.20 -5.38 3.27 held", "O -6.68 -0.87 4.54 held", "O -2.35 -1.77 5.31", "Ti -6.65 -0.89 6.62", "Ti -5.93 -4.36 6.56", "O -6.22 1.01 6.57", "O -4.71 -1.04 6.53", "O -2.36 -1.75 7.86", "O -6.61 -0.94 8.54", "Ti -2.33 -1.83 9.76", "Ti -5.41 0.00 9.98", "O -4.25 -1.64 9.93", "O -5.19 -5.43 9.86", "O -6.63 -0.90 11.12", "O -2.53 0.30 13.00", "P -1.44 -0.79 12.66", "O -2.04 -1.96 11.86", "O -0.21 -0.19 11.92", "C -0.92 -1.25 14.33", "C 0.08 -2.40 14.47", "C 0.36 -2.69 15.95", "C 1.30 -3.88 16.15", "C 1.54 -4.26 17.61", "C 2.46 -5.47 17.75", "C 2.73 -5.89 19.20", "C 3.65 -7.10 19.32", "C 3.93 -7.51 20.76", "C 4.84 -8.73 20.89", "C 5.12 -9.14 22.34", "C 6.00 -10.38 22.45", "H -1.01 -3.63 11.65", "H -0.51 -0.32 14.76", "H -1.85 -1.46 14.89", "H 1.02 -2.14 13.95", "H -0.31 -3.31 13.98", "H -0.60 -2.89 16.47", "H 0.78 -1.79 16.43", "H 2.26 -3.65 15.67", "H 0.89 -4.75 15.61", "H 0.57 -4.47 18.11", "H 1.98 -3.40 18.16", "H 3.42 -5.26 17.25", "H 2.01 -6.33 17.20", "H 1.77 -6.10 19.70", "H 3.18 -5.03 19.74", "H 4.60 -6.90 18.80", "H 3.19 -7.96 18.78", "H 2.97 -7.71 21.28", "H 4.39 -6.66 21.30", "H 5.80 -8.54 20.37", "H 4.37 -9.59 20.36", "H 5.60 -8.29 22.86", "H 4.16 -9.31 22.86", "H 6.19 -10.64 23.50", "H 6.97 -10.22 21.96", "H 5.52 -11.25 21.97", "O -4.59 -3.64 11.81", "P -5.04 -3.10 13.16", "O -5.20 -1.53 13.19", "O -6.41 -3.73 13.55", "C -3.84 -3.49 14.42", "C -3.81 -4.98 14.80", "C -2.68 -5.25 15.80", "C -2.65 -6.67 16.33", "C -1.53 -6.89 17.35", "C -1.48 -8.30 17.94", "C -0.37 -8.48 18.97", "C -0.31 -9.89 19.55", "C 0.80 -10.08 20.59", "C 0.86 -11.49 21.17", "C 2.00 -11.68 22.18", "C 2.06 -13.10 22.74", "H -5.81 -1.20 12.43", "H -2.86 -3.18 14.01", "H -4.05 -2.86 15.30", "H -3.67 -5.60 13.90", "H -4.78 -5.26 15.25", "H -2.77 -4.54 16.65", "H -1.71 -5.02 15.31", "H -2.54 -7.37 15.49", "H -3.62 -6.91 16.81", "H -1.65 -6.16 18.18", "H -0.55 -6.65 16.88", "H -1.34 -9.03 17.12", "H -2.46 -8.53 18.40", "H -0.52 -7.75 19.79", "H 0.60 -8.23 18.51", "H -0.16 -10.62 18.73", "H -1.29 -10.15 20.01", "H 0.65 -9.35 21.41", "H 1.77 -9.83 20.13", "H 0.98 -12.22 20.34", "H -0.11 -11.73 21.65", "H 2.96 -11.43 21.69", "H 1.87 -10.95 23.00", "H 2.90 -13.22 23.44", "H 2.19 -13.84 21.93", "H 1.13 -13.36 23.28", "H -3.22 0.50 12.27", "H -6.77 -4.39 12.83"]}, "run_times": ["rev-vdW-DF2 relaxation of a molecule in VASP, with the learned potential PET-MAD-S choosing the steps, 4 runs (43 atoms): 391 to 605 s each on 32 vCPUs (AMD EPYC, Intel Xeon).", "single points of a molecule in VASP, in rev-vdW-DF2, optB88-vdW, BEEF-vdW (43 atoms): 412 s on 32 vCPUs (AMD EPYC).", "single points of a molecule in VASP, in r²SCAN+rVV10 (43 atoms): 683 s on 32 vCPUs (AMD EPYC).", "search over packings with the learned potential PET-MAD-S and D3, 20 runs (68 to 149 atoms): 687 to 1,738 s each on 32 vCPUs (AMD EPYC, Intel Xeon).", "rev-vdW-DF2 relaxation in VASP, with the learned potential PET-MAD-S choosing the steps, 12 runs (63 to 149 atoms): 621 to 2,489 s each on 32 vCPUs (AMD EPYC, Intel Xeon).", "rev-vdW-DF2 relaxation in VASP, with the learned potential PET-MAD-S choosing the steps, 4 runs (42 atoms): 632 to 1,228 s each on 16 vCPUs (AMD EPYC).", "single points in VASP, in rev-vdW-DF2, optB88-vdW, BEEF-vdW, 4 runs (63 to 149 atoms): 474 to 867 s each on 32 vCPUs (AMD EPYC).", "single points in VASP, in r²SCAN+rVV10, 5 runs (42 to 149 atoms): 709 to 1,852 s each on 32 vCPUs (AMD EPYC).", "single points in VASP, in rev-vdW-DF2, with spin, 3 runs (85 to 149 atoms): 632 to 755 s each on 32 vCPUs (AMD EPYC, Intel Xeon).", "single points in VASP, in rev-vdW-DF2, optB88-vdW, BEEF-vdW (42 atoms): 888 s on 16 vCPUs (AMD EPYC).", "search over packings with the learned potential PET-MAD-S and D3, 10 runs (55 to 85 atoms): 195 to 675 s each on 16 vCPUs (AMD EPYC, Intel Xeon)."]}